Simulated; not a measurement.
{"formula": "La3NiGeS7", "space_group": "P1", "property": "effective masses", "method": {"name": "r²SCAN without spin–orbit coupling or phonons, as the bare bands' conductivity masses, averaged over each edge's carriers at 300 K", "program": "The DFT code and BoltzTraP2 26.3.1"}, "notes": ["A carrier's mass is the harmonic mean over directions.", "The distance to the next band is the least at one k-point, among the states within 0.1 eV of the edge.", "The moments are held in their order, which a real crystal may have lost at 300 K. Another order, even of nearly the same energy, can halve or double a heavy mass.", "Values are capped at 50 mₑ. A heavier mass is only rough, and the interpolation's noise can make it far too light.", "The remaining notes are on the crystal's structure and ground state.", "r²SCAN can choose the wrong magnetic order, or give one to a crystal that really has none."], "caution": "Some of these results are doubtful; see the notes after them.", "values": {"electron_mass_mₑ": 15, "electron_masses_by_direction_mₑ": {"at 2° from b": 5.9, "at 24° from [1−11]": 38, "at 30° from the normal to the bc plane": "over 50"}, "electron_density_of_states_mass_mₑ": 6.6, "effective_density_of_conduction_states_at_300_K_per_cm3": 4.3e+20, "distance_to_the_next_conduction_band_of_its_spin_eV": 0.34, "hole_mass_mₑ": 27, "hole_masses_by_direction_mₑ": {"at 3° from b": 11, "at 14° from the normal to the ab plane": "over 50", "at 13° from a": "over 50"}, "hole_density_of_states_mass_mₑ": 9.5, "effective_density_of_valence_states_at_300_K_per_cm3": 7.4e+20, "distance_to_the_next_valence_band_of_its_spin_eV": 0.01}, "structure": {"cell": {"a": 5.9, "b": 10.365, "c": 10.368, "alpha": 60.11, "beta": 89.91, "gamma": 89.92}, "sites": [["La", "1a", 0, 0, 0], ["La", "1a", 0, 0.8979, 0.5207], ["La", "1a", 0.4937, 0.5381, 0.747], ["La", "1a", 0.4951, 0.6458, 0.2336], ["La", "1a", 0.4977, 0.1291, 0.6435], ["La", "1a", 0.9994, 0.4174, 0.1039], ["Ni", "1a", 0.5653, 0.7673, 0.8746], ["Ni", "1a", 0.9905, 0.7728, 0.8752], ["Ge", "1a", 0.418, 0.1056, 0.2084], ["Ge", "1a", 0.9111, 0.4384, 0.5416], ["S", "1a", 0.0112, 0.6132, 0.7884], ["S", "1a", 0.0123, 0.6848, 0.1215], ["S", "1a", 0.013, 0.0182, 0.7149], ["S", "1a", 0.2683, 0.1864, 0.3525], ["S", "1a", 0.2702, 0.2492, 0.983], ["S", "1a", 0.2702, 0.8805, 0.2886], ["S", "1a", 0.2816, 0.4382, 0.5412], ["S", "1a", 0.5161, 0.9271, 0.9594], ["S", "1a", 0.517, 0.525, 0.0356], ["S", "1a", 0.5183, 0.8604, 0.6295], ["S", "1a", 0.7645, 0.358, 0.3971], ["S", "1a", 0.7642, 0.6637, 0.4616], ["S", "1a", 0.7652, 0.2937, 0.767], ["S", "1a", 0.7876, 0.1048, 0.2079]], "relaxed_in": "r²SCAN", "starting_structure": "a guess, made by putting other elements into another crystal's structure, and relaxing or resizing it with learned potentials"}, "ground_state": {"method": "r²SCAN", "program": "dft", "energy_above_hull_meV_per_atom": 15, "magnetic_order": "antiferromagnetic"}, "notes_on_the_results": {"notes": ["Electrons: 5.94 mₑ at 2° from b, 37.9 at 24° from [1−11] and 120 at 30° from the normal to the bc plane, with a harmonic mean of 14.8. Their density-of-states mass, with all bands and valleys, is 6.60 mₑ. At the edge's own wavevector, the next band of its spin lies 0.44 eV higher. Among the states within 0.1 eV of the edge, that vertical distance falls to about 0.34 eV.", "Holes: 11.2 mₑ at 3° from b, 62 at 14° from the normal to the ab plane and 130 at 13° from a, with a harmonic mean of 26.7. Their density-of-states mass, with all bands and valleys, is 9.51 mₑ. At the edge's own wavevector, the next band of its spin lies 0.08 eV lower. Among the states within 0.1 eV of the edge, that vertical distance falls to about 0.01 eV.", "The gap of these bands, 0.32 eV, is well under HSE06's, 2.24, but HSE06 can overstate the gaps of such compounds, so either may be the nearer.", "The real crystal may be a metal, without these band edges.", "The magnetic cell is twice as large as the crystal's primitive cell. That folds the bands, so the next band can be the same one, brought from another wavevector.", "The remaining notes are on the crystal's structure and ground state.", "The crystal's relaxation began in space group P6_3 with 24 atoms in the primitive cell, and didn't keep that symmetry.", "Without a U, the gap in r²SCAN of a compound with moments on an open d shell can be several times too narrow."], "on_the_method": {"known_error": "We have no test on magnets or on bands as narrow as its electrons' and holes', whose masses depend strongly on the functional, and whose real carriers often hop as small polarons."}}, "run_times": {"this_property": ["r²SCAN single point with band energies, 6 runs (48 atoms, 48 k-points, spin-polarised): from 4.1 min (bands at 26 k-points) to 19 min (bands at 160 k-points) on 16 vCPUs (AMD EPYC), summing to 73 min.", "BoltzTraP2, band interpolation and Boltzmann transport (48 atoms, 10 bands, 160 irreducible k-points): 4 s on 4 vCPUs (AMD EPYC).", "Together these used 19 vCPU-hours."]}}